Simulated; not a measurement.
{"film": "amorphous Ga–Zn oxide (Ga:Zn = 1:5)", "defect": "an oxygen vacancy", "series": "Oxygen vacancies in amorphous Ga–Zn oxide (Ga:Zn = 1:5), from site to site", "method": "Plane-wave PAW DFT in our DFT code, at the one k-point (¼, ¼, ¼) and at the film's own fixed lattice. r²SCAN found the structures, with the middle of a smooth cutoff at 330 eV in the searches and then at 540 eV. HSE06, DD-PBE0 and HISS are single points at those structures, at 510 eV. DD-PBE0 has 1/ε∞ = 0.288 of exact exchange, by the film's calculated ε∞, and HISS is a double range-separated hybrid. An even number of electrons was relaxed without spin, and then tested for a lower magnetic state in r²SCAN, but in the hybrids only at saddles with a narrow gap. \"HSE06, relaxed\" is no single point, but has each structure converged again in HSE06. At each charge DFT relaxed starting structures about the site, and for a full shell that stayed there a learned potential proposed more. The lowest form at the site was taken, which needn't be the lowest in the cell. Where hops were searched, it then settled, step by step, into any lower minimum that it reaches with its electrons kept, either over less than 0.2 eV or, if that minimum is no hop away, by a way no higher than its lowest hop. Values are for the settled form unless they say otherwise. A vacancy lies at that O site of the perfect film which is left over when all O are matched to those by the least movement, so it can move while trapped electrons stay on some of the same metals. An ionised one often settles at another site, and its main level then includes that move. Annealing, which wasn't done, would let an ionised one find lower sites and the glass close up further about it, and so raise its levels. A hop moves an O or H by over 1.5 Å to another site, or changes what an H is bonded to. It keeps any trapped electrons at every minimum and saddle on its way, and in r²SCAN has a barrier back of at least 0.15 eV. Its barrier is r²SCAN's highest saddle over the start, with no zero-point energy or correction for images. Where it has several, those within 0.1 eV of that one were tested too, and some lower ones, as where its prefactor is large. Its rate adds the waiting time over any of them that lengthens the wait by a quarter or more in some method. An untested one may still be the slowest. A rate is along that one way, and counts no time in any minimum but the start. A hop's end may fall further. A single hop may be undone, so these aren't the activation energies of diffusion. Climbing-image nudged elastic bands (NEBs) ran towards the likeliest neighbouring minima. A saddle was sought at each hump, and any that converged was relaxed down both sides, until saddles, or NEBs with no hump, joined the two ends, or a few rounds had run. The lowest hops found are given, with each sort of end in turn. Rates are from harmonic transition-state theory with quantum modes and no thermal expansion, times Skodje and Truhlar's tunnelling factor for a parabolic barrier. A prefactor is one saddle's rate divided by exp(−barrier/kT), so it includes the zero-point energy, which the barrier leaves out. Every method's rate has r²SCAN's prefactor, in which any other mode within 15 cm⁻¹ of zero counts as 15. The modes are the whole cell's, at the lower cutoff. Structures and charges are r²SCAN's. In, Ga and Zn count as bonded to O within 2.65, 2.35 and 2.5 Å, and to H within 2.45, 2.2 and 2.25. A bond to O is broken or made if it passes that by 0.15 Å on both sides. Coordinates are in Å from the O, the vacant site, the H or the middle of two H.", "film's_making": "The film is modelled by 7 cubic, periodic and stoichiometric cells of 150 atoms, with no surface and no hydrogen of their own. A learned potential cooled each from a melt, at 30 K/ps from 1,900 to 700 K, at no pressure. Most compositions were cooled more slowly, but those like this one then tend to crystallise. 1 more of this film's cells was dropped for beginning to crystallise. r²SCAN relaxed the cells to zero pressure, though a cube keeps a shear stress of about 1 GPa, and aged them: it put a vacancy (neutral, and +2) or a proton at each O, or a hydride beside each metal atom, relaxed, undid that and relaxed again, and kept any form that was over 0.04 eV lower with no O–O or metal–metal bond. A wider search can still find lower ones. A sputtered or ALD film isn't made so, and its structure may differ.", "known_errors": "At 34 sites r²SCAN's search was repeated with twice the effort and another seed. Of their 50 lowest barriers, 37 stayed within 0.05 eV. The rest moved by a median of 24%, and three several-fold, mostly as the defect began in another form. At the full cutoff and with opposite finite differences, 12 hops' r²SCAN prefactors moved by 0.08 of a decade (root mean square; 20%), but the harmonic approximation itself wasn't tested. Converged again in cells eight times as large, in r²SCAN at the lower cutoff, 61 barriers moved by 0.10 eV (root mean square; 12% of their mean), and most where the defect rearranges the film widely. Nine more had saddles whose filled level lay over r²SCAN's conduction edge or within 0.3 eV of it, and at least four of those ionised. Even with their electrons kept at the defect, the nine fell by 25% on average (17% in HSE06 at those structures), and two by over 75%. At the same structures, 31 r²SCAN barriers differed in VASP by 0.05 eV (root mean square; 6%). Against the RPA at the same structures, 36 barriers of defects with H were on average 12% lower in r²SCAN, and 7 to 8% in HSE06 and DD-PBE0, while HISS's scattered by 12%. For 24 of bare vacancies, the root mean square difference was 5% in HSE06 and DD-PBE0, 10% in r²SCAN and 14% in HISS. ", "lab_check": "We found no measured barrier or rate that is known to be this defect's, so these values are unchecked. Models of films' anneals and transistors' drift that were built on like calculations have missed their tests against measurements.", "cell": {"atoms": "Ga12 Zn60 O78", "side_Å": 12.46, "film's_density_g/cm³": 5.27}, "site": "cell 4, site 143 (Zn4), an O that was chosen at random, apart from its cell's others", "charges": [{"charge": "+2", "start": {"vacant_O_site_in_the_perfect_film": {"its_metals_(and_how_many_O_each_has)": "Zn at 1.89 Å (3 O), Zn at 1.92 Å (4 O), Zn at 1.96 Å (4 O), Zn at 2.10 Å (4 O)", "Bader_charge_e": -1.27, "electron's_potential_energy_over_the_mean_at_O_eV": -0.52}}, "search": "11 relaxations at neighbouring places, 31 NEBs and 27 saddles", "hops": [{"hop": "the vacancy moves", "saddles_on_the_way": 2, "at_the_highest": "a rearrangement on the way", "film's_change": {"furthest_move": "O by 2.75 Å", "move_over_0.5_Å": "1 O and 5 Zn", "bonds_broken": "6 Zn–O", "bonds_made": "4 Zn–O"}, "saddle": {"its_unstable_mode_moves_most": "O", "moving_O's_metals": "Zn at 1.75 Å (2 O), Zn at 2.00 Å (4 O), Zn at 2.09 Å (4 O)", "atoms_within_3.5_Å_of_the_moving_O_xyz": "O 0.00 0.00 0.00; Zn -0.51 1.65 0.24; Zn -0.83 -0.77 -1.65; Zn 0.42 -1.90 0.75; O 0.48 -2.33 -1.17; Zn 1.57 0.88 -2.04; Zn -2.01 -0.70 1.75; O -0.09 0.59 -2.93; O -0.84 -2.00 2.32; O -1.43 3.14 0.36; O 1.83 -2.20 2.00", "imaginary_wavenumber_cm⁻¹": 132}, "end": {"metals_about_the_emptied_site": "Zn4"}, "end_over_the_start_eV": {"r²SCAN": -0.55, "HSE06": -0.64, "DD-PBE0": -0.65, "HISS": -0.78, "HSE06, relaxed": -0.63}, "barrier_eV": {"r²SCAN": 0.45, "HSE06": 0.42, "DD-PBE0": 0.43, "HISS": 0.42, "HSE06, relaxed": 0.42}, "barrier's_range_across_methods": {"eV": 0.03, "percent_of_their_mean": 8}, "zero-point_change_eV": 0.0, "rates": {"100 °C": {"prefactor_THz": 20.0, "log10_of_the_rate_per_second": {"r²SCAN": 7.2, "HSE06": 7.7, "DD-PBE0": 7.4, "HISS": 7.7, "HSE06, relaxed": 7.6}, "range_in_decades": 0.4}, "250 °C": {"prefactor_THz": 23.0, "log10_of_the_rate_per_second": {"r²SCAN": 9.0, "HSE06": 9.3, "DD-PBE0": 9.2, "HISS": 9.3, "HSE06, relaxed": 9.3}, "range_in_decades": 0.3}, "400 °C": {"prefactor_THz": 24.0, "log10_of_the_rate_per_second": {"r²SCAN": 10.0, "HSE06": 10.3, "DD-PBE0": 10.1, "HISS": 10.3, "HSE06, relaxed": 10.2}, "range_in_decades": 0.2}}}, {"hop": "the vacancy moves", "saddles_on_the_way": 1, "film's_change": {"furthest_move": "O by 2.83 Å", "move_over_0.5_Å": "2 O and 9 Zn", "bonds_broken": "5 Zn–O", "bonds_made": "5 Zn–O"}, "saddle": {"its_unstable_mode_moves_most": "O", "moving_O's_metals": "Zn at 1.84 Å (3 O), Zn at 1.93 Å (4 O), Zn at 2.05 Å (4 O)", "atoms_within_3.5_Å_of_the_moving_O_xyz": "O 0.00 0.00 0.00; Zn 1.19 -1.28 -0.58; Zn -0.42 1.39 -1.26; Zn -0.95 0.92 1.57; Zn 2.17 1.53 0.17; O -1.65 2.18 0.19; O -1.82 -0.72 2.16; O 1.49 2.00 -1.52; Zn -2.29 -1.46 -1.13; O 1.53 -2.71 0.61; O 2.58 -0.88 -1.79", "imaginary_wavenumber_cm⁻¹": 185}, "end": {"metals_about_the_emptied_site": "Zn4"}, "end_over_the_start_eV": {"r²SCAN": -1.12, "HSE06": -1.31, "DD-PBE0": -1.33, "HISS": -1.45, "HSE06, relaxed": -1.3}, "barrier_eV": {"r²SCAN": 0.73, "HSE06": 0.67, "DD-PBE0": 0.7, "HISS": 0.76, "HSE06, relaxed": 0.68}, "barrier's_range_across_methods": {"eV": 0.09, "percent_of_their_mean": 12}, "zero-point_change_eV": -0.04, "rates": {"100 °C": {"prefactor_THz": 370.0, "log10_of_the_rate_per_second": {"r²SCAN": 4.6, "HSE06": 5.5, "DD-PBE0": 5.1, "HISS": 4.3, "HSE06, relaxed": 5.4}, "range_in_decades": 1.2}, "250 °C": {"prefactor_THz": 340.0, "log10_of_the_rate_per_second": {"r²SCAN": 7.5, "HSE06": 8.1, "DD-PBE0": 7.8, "HISS": 7.2, "HSE06, relaxed": 8.0}, "range_in_decades": 0.8}, "400 °C": {"prefactor_THz": 330.0, "log10_of_the_rate_per_second": {"r²SCAN": 9.0, "HSE06": 9.5, "DD-PBE0": 9.3, "HISS": 8.9, "HSE06, relaxed": 9.5}, "range_in_decades": 0.7}}}, {"hop": "the vacancy moves", "saddles_on_the_way": 2, "at_the_highest": "a rearrangement on the way", "film's_change": {"furthest_move": "O by 3.53 Å", "move_over_0.5_Å": "1 O and 4 Zn", "bonds_broken": "6 Zn–O", "bonds_made": "3 Zn–O"}, "saddle": {"its_unstable_mode_moves_most": "O", "moving_O's_metals": "Zn at 1.99 Å (4 O), Zn at 2.01 Å (4 O), Zn at 2.02 Å (3 O), Zn at 2.20 Å (4 O)", "atoms_within_3.5_Å_of_the_moving_O_xyz": "O 0.00 0.00 0.00; Zn -1.56 0.02 -1.24; Zn 0.50 1.95 -0.02; Zn 0.08 -2.01 0.13; Zn 2.13 -0.25 -0.50; Zn -1.65 -0.60 1.94; O -1.68 -1.95 -0.59; O 1.91 -1.98 0.46; O -0.47 2.42 1.51; O 2.47 1.59 -0.13; O -2.63 1.62 -0.94; O -0.01 2.90 -1.64; O -1.27 0.32 -3.20", "imaginary_wavenumber_cm⁻¹": 130}, "end": {"metals_about_the_emptied_site": "Zn4"}, "end_over_the_start_eV": {"r²SCAN": -0.95, "HSE06": -1.12, "DD-PBE0": -1.13, "HISS": -1.28, "HSE06, relaxed": -1.11}, "barrier_eV": {"r²SCAN": 0.79, "HSE06": 0.76, "DD-PBE0": 0.81, "HISS": 0.93, "HSE06, relaxed": 0.77}, "barrier's_range_across_methods": {"eV": 0.16, "percent_of_their_mean": 20}, "zero-point_change_eV": -0.06, "rates": {"100 °C": {"prefactor_THz": 340.0, "log10_of_the_rate_per_second": {"r²SCAN": 3.9, "HSE06": 4.2, "DD-PBE0": 3.6, "HISS": 2.0, "HSE06, relaxed": 4.1}, "range_in_decades": 2.2}, "250 °C": {"prefactor_THz": 280.0, "log10_of_the_rate_per_second": {"r²SCAN": 6.8, "HSE06": 7.1, "DD-PBE0": 6.7, "HISS": 5.5, "HSE06, relaxed": 7.0}, "range_in_decades": 1.6}, "400 °C": {"prefactor_THz": 260.0, "log10_of_the_rate_per_second": {"r²SCAN": 8.5, "HSE06": 8.7, "DD-PBE0": 8.4, "HISS": 7.5, "HSE06, relaxed": 8.6}, "range_in_decades": 1.2}}}]}, {"charge": "0", "start": {"vacant_O_site_in_the_perfect_film": {"its_metals_(and_how_many_O_each_has)": "Zn at 1.89 Å (3 O), Zn at 1.92 Å (4 O), Zn at 1.96 Å (4 O), Zn at 2.10 Å (4 O)", "Bader_charge_e": -1.27, "electron's_potential_energy_over_the_mean_at_O_eV": -0.52}, "trapped_electrons": {"in_a_bond_whose_level_is_mixed_with_r²SCAN's_highest_valence_state,_or_lies_under_it": "Zn with 2 O (and gains 0.49 e), Zn with 3 O (and gains 0.38 e)", "closest_of_those_metals": "Zn–Zn at 2.64 Å, against 3.35 in the perfect film"}}, "search": "12 relaxations at neighbouring places, 12 NEBs and 13 saddles", "ionising": "It can give electrons to the conduction band. In r²SCAN the lowest such way found has its top 1.62 eV over the start. That is only an upper bound, and has no rate, since the band lies well over its true edge at this k-point. That way is lower than any hop that was found at this charge, so in r²SCAN it would probably ionise first.", "hops": [{"hop": "the vacancy moves", "saddles_on_the_way": 1, "at_the_highest": "a rearrangement on the way", "film's_change": {"furthest_move": "O by 3.23 Å", "move_over_0.5_Å": "1 O", "bonds_broken": "4 Zn–O", "bonds_made": "3 Zn–O"}, "saddle": {"its_unstable_mode_moves_most": "O", "moving_O's_metals": "Zn at 2.04 Å (3 O), Zn at 2.08 Å (4 O), Zn at 2.12 Å (3 O), Zn at 2.16 Å (4 O), Zn at 2.31 Å (4 O)", "atoms_within_3.5_Å_of_the_moving_O_xyz": "O 0.00 0.00 0.00; Zn 0.14 -1.84 -0.87; Zn 0.32 1.63 1.24; Zn -1.57 -1.15 0.84; Zn 0.46 1.44 -1.55; Zn 1.29 -1.02 1.61; O 0.18 2.91 -0.31; O -3.01 0.08 0.95; O 2.38 1.00 -1.89; O 3.05 -0.70 0.76; O 1.86 -2.21 -1.65; O 2.25 2.20 1.14; O -1.35 -2.18 -2.22; Zn 3.25 1.10 -0.10; O 1.36 0.31 3.15", "imaginary_wavenumber_cm⁻¹": 150}, "end": {"trapped_electrons": {"of_the_highest_filled_level": "Zn with 3 O has 14% (and gains 0.38 e), Zn with 3 O has 14% (and gains 0.41 e), Zn with 3 O has 12% (and gains 0.33 e)", "closest_of_those_metals": "Zn–Zn at 2.50 Å, against 3.13 in the perfect film"}, "metals_about_the_emptied_site": "Zn4"}, "end_over_the_start_eV": {"r²SCAN": 0.21, "HSE06": 0.21, "DD-PBE0": 0.21, "HISS": 0.2, "HSE06, relaxed": 0.21}, "barrier_eV": {"r²SCAN": 1.99, "HSE06": 2.26, "DD-PBE0": 2.43, "HISS": 2.76, "HSE06, relaxed": 2.26}, "barrier's_range_across_methods": {"eV": 0.77, "percent_of_their_mean": 33}, "zero-point_change_eV": -0.11, "rates": {"100 °C": {"prefactor_THz": 19000.0, "log10_of_the_rate_per_second": {"HSE06": -14.3, "DD-PBE0": -16.5, "HISS": -21.0, "HSE06, relaxed": -14.3}, "range_in_decades": 6.7}, "250 °C": {"prefactor_THz": 14000.0, "log10_of_the_rate_per_second": {"HSE06": -5.6, "DD-PBE0": -7.2, "HISS": -10.4, "HSE06, relaxed": -5.7}, "range_in_decades": 4.8}, "400 °C": {"prefactor_THz": 12000.0, "log10_of_the_rate_per_second": {"HSE06": -0.8, "DD-PBE0": -2.1, "HISS": -4.6, "HSE06, relaxed": -0.9}, "range_in_decades": 3.7}}, "notes": ["At the saddle, in r²SCAN, the highest filled level lies over the conduction edge or within 0.3 eV of it, so in a larger cell the band may take its electrons.", "Its prefactor is unusually large, as the modes are much softer at the saddle. The harmonic rate may be too high."]}]}], "note_on_the_runs": "A run of rough relaxations has up to four, with the time of all and the steps of the longest.", "run_times": ["rough r²SCAN relaxations of a search, in our DFT code, 6 runs (149 atoms): 279 to 657 s each on 4 vCPUs (AMD EPYC, Intel Xeon).", "rough r²SCAN bands, with their saddles and descents, in our DFT code, 41 runs (149 atoms): 114 to 4,034 s each on 4 vCPUs (AMD EPYC, Intel Xeon).", "rough r²SCAN bands, with their saddles and descents, in our DFT code, 2 runs (149 atoms): 193 to 281 s each on 8 vCPUs (AMD EPYC).", "r²SCAN saddle search and single point, in our DFT code, 5 runs (149 atoms): 149 to 335 s each on 8 vCPUs (AMD EPYC, Intel Xeon).", "single points in HSE06, DD-PBE0, HISS, with the search for lower states, in our DFT code, 7 runs (149 atoms): 35 to 87 s each on one H100.", "HSE06 saddle search and single point, in our DFT code, 4 runs (149 atoms): 22 to 37 s each on one H100.", "r²SCAN relaxation and single point, in our DFT code, 4 runs (149 atoms): 132 to 554 s each on 8 vCPUs (AMD EPYC, Intel Xeon).", "HSE06 relaxation and single point, in our DFT code, 3 runs (149 atoms): 20 to 21 s each on one H100.", "the whole cell's rough r²SCAN force constants, by finite differences, in our DFT code, 6 runs (149 atoms): 139 to 188 s each on one H100.", "single points in HSE06, DD-PBE0, HISS, with the search for lower states, in our DFT code (149 atoms): 527 s on 16 vCPUs (AMD EPYC).", "HSE06 relaxation and single point, in our DFT code (149 atoms): 290 s on 16 vCPUs (AMD EPYC)."]}